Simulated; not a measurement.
{"material": "Fd-3m ZrMo₂(111) on P-3m1 Ge₂Sb₂Te₅(0001)", "family": "metals on semiconductors and insulators", "design": {"substrate": "Ge2Sb2Te5", "film": "ZrMo2", "fit": 1}, "method": "One abrupt interface between two stoichiometric slabs in vacuum, at 0 K, with the film strained to the substrate. Indices are on the axes of each space group's standard setting. Each crystal was relaxed beforehand in r²SCAN+rVV10 in VASP. The learned potential PET-MAD ranked its faces and endings, and with D3 chose the arrangement, and but for magnetic metals and some other magnets set the film's thinning and inner displacements and each slab's far face, which DFT holds as they are. r²SCAN+rVV10 in our DFT code (PAW, 480 eV, dipole correction) relaxed up to 6 Å on each side of the interface, and the same atoms of each slab alone, for up to three pairs of endings. The values are those of the pair with the highest work of separation less the cost of its two cuts, which is the potential's less what the bare slabs gain in DFT. Band edges are those of the unstrained bulk crystals in HSE06, plus any spin–orbit shift from r²SCAN in VASP, lined up by the atoms' potentials in each slab's middle, and followed to the interface along any field there.", "check_against_measurements": {"summary": "The barriers were compared with published measurements on 249 pairs, whatever face was measured and with a pair's two barriers related by its measured gap, and were 0.45 eV off for electrons and 0.53 for holes (root mean square), with the largest misses on wide gaps. Their differences between two substrates under one metal beat predicting none, though for electrons only narrowly without the gaps of over 5 eV, but those between two metals on one substrate didn't: they were 0.44 eV off against 0.38, though 70% of those measured at 0.2 eV or more had the right sign. The works were compared with those of 62 pairs, mostly from liquid drops on ceramics or glass and then raised by 28% (the median by which the solid metals' calculated surface energies exceed their liquids' measured surface tensions), and were 0.76 J/m² too high on average, most of all on nitrides, SiC and diamond, and their differences were worse than predicting none (1.04 against 0.54 J/m²). The dipole is unchecked. Where two metals' barriers were calculated to differ by 0.65 eV or more, the measured difference was typically a third of that, so a ranking of metals is the calculation's, and may not hold in real contacts. The 25 electron barriers that were calculated at 0.6 eV or less, with 1.5 eV or more for holes, were 0.5 eV too low on average. About a fifth of the library was added after this comparison: most of its magnets, ordered alloys and semimetals, every crystal of over 24 atoms, and those with Pr, Nd or a noble gas. Eleven electron barriers with those metals, seven of them Cr's, were then 0.77 eV off, or 0.43 without Cr on BN, which was 2.2 eV too low. Three more were stopped unfinished.", "properties": {"electron barrier": {"bar": "missed, with an error in a change of substrate of 0.63 eV, against a bar of 0.40 and 1.31 for predicting no change", "least_change_taken_as_resolved": "0.65 eV"}, "hole barrier": {"bar": "missed, with an error in a change of substrate of 0.80 eV, against a bar of 0.40 and 1.71 for predicting no change", "least_change_taken_as_resolved": "0.8 eV"}}, "failed": {"a barrier's change between two metals on one substrate": "an error of 0.44 eV, against a bar of 0.40 and 0.38 for predicting no change", "work of separation": "an error in a change of 1.04 J/m², against a bar of 0.45 and 0.54 for predicting no change"}}, "known_limit": "Against measurements of liquid metals on crystals with a gap, this method's works of separation did worse than predicting no change. They are those of ideal, clean faces, and can be many times the measured ones, above all on diamond, SiC and nitrides.", "warnings": ["Spin–orbit coupling may close or invert Ge₂Sb₂Te₅'s gap, which these edges don't allow for, so they may be out by a few tenths of an eV.", "Ge₂Sb₂Te₅ is a small ordered cell, which stands for a crystal whose mixed atoms are usually disordered. Its gap and band edges may differ from a random one's by a few tenths of an eV.", "Nothing tests how far the two crystals would react in time, or whether this interface could be grown. Other faces, endings or oxygen contents can give very different values."], "caution": "Some of these results are doubtful; see the notes after them.", "substrate": {"formula": "Ge2Sb2Te5", "space_group": "P-3m1", "lattice_lengths_A": [4.243, 4.243, 17.33], "face": "(0001)", "cells_in_the_ending": 1, "outer_planes_before_relaxing": "Te, Sb at 1.7 Å", "on_the_relaxed_bare_face": "each element's outermost atom lies at a depth of 0.0 Å for Te, 1.7 Å for Sb and 5.4 Å for Ge", "hse06_gap_eV": 0.33, "r2scan_rvv10_gap_without_spin_orbit_coupling_eV": 0.37, "spin_orbit_coupling_included": true, "bare_ionisation_energy_eV": 4.66, "bare_electron_affinity_eV": 4.33}, "film": {"formula": "ZrMo2", "space_group": "Fd-3m", "lattice_lengths_A": [7.587, 7.587, 7.587], "face": "(111)", "cells_in_the_ending": 1, "outer_planes_before_relaxing": "Mo₃, Zr at 1.6 Å, Mo at 2.2 Å, Zr at 2.7 Å", "on_the_relaxed_bare_face": "each element's outermost atom lies at a depth of 0.0 Å for Mo and 1.5 Å for Zr", "note": "The lattice lengths are the unstrained crystal's, and the bare levels the strained film's.", "bare_work_function_eV": 4.65}, "fit": "4 cells of ZrMo₂(111) on 7 of Ge₂Sb₂Te₅(0001), with [1-10] along [5-4-10], in 109.2 Å² and 198 atoms; the film is strained by +4.6% and +4.6% in the plane and −4.4% along its normal", "values": {"electron_barrier_eV": 0.16, "hole_barrier_eV": 0.17, "work_of_separation_J_per_m2": 2.88, "shortest_distance_across_A": 2.73, "interface_dipole_eV": 0.15}, "standard_errors": {}, "definitions": {"electron_barrier_eV": "The substrate's conduction edge less the Fermi level.", "hole_barrier_eV": "The Fermi level less the substrate's valence edge.", "work_of_separation_J_per_m2": "The energy to part the interface into two relaxed slabs, with the film still strained.", "shortest_distance_across_A": "The shortest distance between an atom of the substrate and one of the film.", "interface_dipole_eV": "How far joining raises the film's levels against the substrate's, from where a common vacuum level puts them."}, "search": ["the learned potential PET-MAD, with D3's dispersion, relaxed 48 placings of 3 pairs of endings, and has a work of separation of 3.06 J/m² for this one", "Ge₂Sb₂Te₅ ends, before relaxing and in one cell of its face, in Te, Sb at 1.7 Å", "ZrMo₂ ends, before relaxing and in one cell of its face, in Mo₃, Zr at 1.6 Å, Mo at 2.2 Å, Zr at 2.7 Å"], "other_endings": ["in the same DFT with ZrMo₂ ending in Zr, Mo₃ at 1.6 Å, which ranks 0.28 J/m² behind: electron barrier 0.21 eV, hole barrier 0.13 eV, dipole −1.47 eV and work of separation 2.78 J/m², with a bare work function of 3.07 eV for ZrMo₂ and Mo–Te nearest across (its joined cell's furthest atom, of Te, moved 2.74 Å; less sure, for a rearranged joined cell)", "in the same DFT with ZrMo₂ ending in Zr, Mo at 0.5 Å, Zr at 1.1 Å, Mo₃ at 2.7 Å, which ranks 0.58 J/m² behind: electron barrier 0.12 eV, hole barrier 0.21 eV, dipole −0.93 eV and work of separation 2.36 J/m², with a bare work function of 3.51 eV for ZrMo₂ and Mo–Te nearest across (its joined cell's furthest atom, of Te, moved 2.78 Å; less sure, for a rearranged joined cell and the start of a reaction or of mixing)"], "bonding": "shortest distance across 2.73 Å (Mo–Te, the film's atom first); contacts within 1.17 times their covalent radii and 0.7 Å of both atoms' shortest: Mo–Te 28.4 per nm² at 2.73–3.31 Å, Mo–Sb 11.0 per nm² at 2.80–3.02 Å, Zr–Te 3.7 per nm² at 2.88–2.92 Å", "structure": {"cell_A": [[-2.122, 11.024, 0.0], [-8.487, -7.35, 0.0], [0.0, 0.0, 57.6]], "symbols": "Te Sb Te Ge Te Ge Te Sb Te Te Sb Te Ge Te Ge Te Sb Te Te Sb Te Ge Te Ge Te Sb Te Te Sb Te Ge Te Ge Te Sb Te Te Sb Te Ge Te Ge Te Sb Te Te Sb Te Ge Te Ge Te Sb Te Te Sb Te Ge Te Ge Te Sb Te Te Sb Te Ge Te Ge Te Sb Te Te Sb Te Ge Te Ge Te Sb Te Te Sb Te Ge Te Ge Te Sb Te Te Sb Te Ge Te Ge Te Sb Te Te Sb Te Ge Te Ge Te Sb Te Te Sb Te Ge Te Ge Te Sb Te Te Sb Te Ge Te Ge Te Sb Te Zr Mo Zr Mo Mo Mo Zr Mo Zr Mo Mo Mo Zr Mo Zr Mo Mo Mo Zr Mo Zr Mo Mo Mo Zr Mo Zr Mo Mo Mo Zr Mo Zr Mo Mo Mo Zr Mo Zr Mo Mo Mo Zr Mo Zr Mo Mo Mo Zr Mo Zr Mo Mo Mo Zr Mo Zr Mo Mo Mo Zr Mo Zr Mo Mo Mo Zr Mo Zr Mo Mo Mo", "substrate_atoms": 126, "positions_from_the_learned_potential_A": [[-4.24, -2.45, 6.55], [-6.36, -3.67, 8.26], [-6.36, -1.22, 10.27], [-4.24, -2.45, 11.93], [-6.36, -3.67, 13.65], [-6.36, -1.22, 15.37], [-4.24, -2.45, 17.03], [-6.36, -3.67, 19.06], [-6.36, -1.22, 20.76], [-4.24, -2.45, 23.87], [-6.36, -3.67, 25.57], [-6.36, -1.22, 27.6], [-4.24, -2.45, 29.26], [-6.36, -3.67, 30.98], [-6.36, -1.22, 32.7], [-4.19, -2.47, 34.5], [-7.42, -2.4, 37.92], [-6.21, 0.52, 38.19], [-6.36, 1.23, 6.55], [-8.48, 0.0, 8.26], [-8.48, 2.45, 10.27], [-6.36, 1.22, 11.93], [-8.49, -0.0, 13.65], [-8.49, 2.45, 15.37], [-6.36, 1.22, 17.03], [-8.49, -0.0, 19.06], [-8.49, 2.45, 20.76], [-6.36, 1.22, 23.87], [-8.49, -0.0, 25.57], [-8.49, 2.45, 27.6], [-6.36, 1.22, 29.26], [-8.49, -0.0, 30.98], [-8.49, 2.45, 32.7], [-6.36, 1.2, 34.38], [-8.54, -0.07, 35.95], [-8.56, 2.94, 38.04], [-2.12, 1.23, 6.55], [-4.24, 0.0, 8.26], [-4.24, 2.45, 10.27], [-2.12, 1.22, 11.93], [-4.24, -0.0, 13.65], [-4.24, 2.45, 15.37], [-2.12, 1.22, 17.03], [-4.24, -0.0, 19.06], [-4.24, 2.45, 20.76], [-2.12, 1.22, 23.87], [-4.24, -0.0, 25.57], [-4.24, 2.45, 27.6], [-2.12, 1.22, 29.26], [-4.24, -0.0, 30.98], [-4.24, 2.45, 32.7], [-2.1, 1.24, 34.26], [-2.98, 1.26, 37.9], [-5.01, 3.67, 39.18], [-4.24, 4.9, 6.55], [-6.36, 3.68, 8.26], [-6.36, 6.13, 10.27], [-4.24, 4.9, 11.93], [-6.36, 3.67, 13.65], [-6.36, 6.12, 15.37], [-4.24, 4.9, 17.03], [-6.36, 3.67, 19.06], [-6.36, 6.12, 20.76], [-4.24, 4.9, 23.87], [-6.36, 3.67, 25.57], [-6.36, 6.12, 27.6], [-4.24, 4.9, 29.26], [-6.36, 3.67, 30.98], [-6.36, 6.12, 32.7], [-4.14, 4.88, 34.41], [-6.38, 3.74, 35.89], [-7.05, 6.16, 38.04], [-8.48, 4.9, 6.55], [-10.6, 3.68, 8.26], [-8.48, -4.9, 10.27], [-8.49, 4.9, 11.93], [0.0, 0.0, 13.65], [-8.49, -4.9, 15.37], [-8.49, 4.9, 17.03], [0.0, 0.0, 19.06], [-8.49, -4.9, 20.76], [-8.49, 4.9, 23.87], [0.0, 0.0, 25.57], [-8.49, -4.9, 27.6], [-8.49, 4.9, 29.26], [0.0, 0.0, 30.98], [-8.49, -4.9, 32.7], [-8.47, 4.87, 34.35], [-3.19, 9.86, 38.04], [-8.35, -5.35, 39.17], [-8.48, -2.45, 6.55], [-2.12, 3.68, 8.26], [-2.12, 6.13, 10.27], [-8.49, -2.45, 11.93], [-2.12, 3.67, 13.65], [-2.12, 6.12, 15.37], [-8.49, -2.45, 17.03], [-2.12, 3.67, 19.06], [-2.12, 6.12, 20.76], [-8.49, -2.45, 23.87], [-2.12, 3.67, 25.57], [-2.12, 6.12, 27.6], [-8.49, -2.45, 29.26], [-2.12, 3.67, 30.98], [-2.12, 6.12, 32.7], [-8.5, -2.42, 34.32], [-2.01, 4.32, 37.94], [-1.47, 7.23, 39.13], [-2.12, 8.58, 6.55], [-4.24, 7.35, 8.26], [-2.12, -1.22, 10.27], [-2.12, 8.57, 11.93], [-4.24, 7.35, 13.65], [-2.12, -1.22, 15.37], [-2.12, 8.57, 17.03], [-4.24, 7.35, 19.06], [-2.12, -1.22, 20.76], [-2.12, 8.57, 23.87], [-4.24, 7.35, 25.57], [-2.12, -1.22, 27.6], [-2.12, 8.57, 29.26], [-4.24, 7.35, 30.98], [-2.12, -1.22, 32.7], [-2.19, 8.58, 34.4], [-4.28, 7.36, 36.06], [-3.99, -1.88, 39.17], [-4.1, -1.82, 51.05], [-7.29, -2.43, 50.61], [-6.22, 0.63, 50.21], [-5.16, 7.98, 48.72], [-5.69, -2.13, 48.73], [-3.58, -0.3, 48.73], [-6.23, 0.63, 47.15], [-4.1, -1.82, 46.64], [-7.29, -2.44, 46.15], [-5.17, -0.6, 44.57], [-7.81, 0.32, 44.55], [-4.64, -3.36, 44.57], [-7.28, -2.46, 42.98], [-6.22, 0.63, 42.46], [-4.12, -1.82, 42.05], [-7.23, 1.97, 40.31], [-4.52, 0.92, 40.37], [-6.72, -1.02, 40.41], [-5.16, 3.69, 51.05], [-8.35, 3.09, 50.61], [-7.28, 6.14, 50.21], [-4.1, 2.47, 48.72], [-6.75, 3.38, 48.73], [-4.64, 5.22, 48.73], [-7.29, 6.14, 47.15], [-5.16, 3.69, 46.64], [-8.35, 3.08, 46.15], [-6.23, 4.91, 44.57], [-6.74, -5.2, 44.56], [-5.7, 2.14, 44.57], [-8.34, 3.08, 42.96], [-7.28, 6.13, 42.44], [-5.18, 3.68, 42.05], [-6.21, -3.64, 40.31], [-5.62, 6.44, 40.39], [-7.88, 4.58, 40.24], [-8.35, -5.5, 51.05], [-3.05, 1.25, 50.61], [-1.98, 4.3, 50.21], [-9.41, 4.31, 48.72], [-1.45, 1.55, 48.73], [-7.82, -3.97, 48.73], [-1.98, 4.3, 47.15], [-8.35, -5.5, 46.64], [-3.04, 1.24, 46.15], [-0.92, 3.08, 44.57], [-3.57, 3.99, 44.58], [-0.39, 0.31, 44.57], [-3.04, 1.25, 42.99], [-1.98, 4.31, 42.47], [-8.33, -5.5, 42.03], [-3.14, 5.45, 40.4], [-8.85, -2.68, 40.33], [-2.47, 2.74, 40.33], [-9.41, 0.02, 51.05], [-4.11, 6.76, 50.61], [-3.04, 9.81, 50.21], [-8.35, -1.21, 48.72], [-2.51, 7.06, 48.73], [-8.88, 1.54, 48.73], [-3.04, 9.81, 47.15], [-9.41, 0.02, 46.64], [-4.11, 6.75, 46.15], [-1.97, 8.58, 44.56], [-2.5, -1.51, 44.57], [-1.45, 5.83, 44.56], [-4.09, 6.75, 43.01], [-3.04, 9.79, 42.48], [-9.35, 0.01, 41.97], [-2.01, 0.06, 40.4], [-9.95, 2.72, 40.43], [-3.7, 8.25, 40.43]], "relaxed_positions_A": [[-4.24, -2.45, 6.55], [-6.36, -3.67, 8.26], [-6.36, -1.22, 10.27], [-4.24, -2.45, 11.93], [-6.36, -3.67, 13.65], [-6.36, -1.22, 15.37], [-4.24, -2.45, 17.03], [-6.36, -3.67, 19.06], [-6.36, -1.22, 20.76], [-4.24, -2.45, 23.87], [-6.36, -3.67, 25.57], [-6.36, -1.22, 27.6], [-4.24, -2.45, 29.26], [-6.36, -3.67, 30.98], [-6.36, -1.22, 32.7], [-4.14, -2.41, 34.46], [-7.45, -2.36, 38.07], [-6.17, 0.66, 38.3], [-6.36, 1.23, 6.55], [-8.48, 0.0, 8.26], [-8.48, 2.45, 10.27], [-6.36, 1.22, 11.93], [-8.49, 0.0, 13.65], [-8.49, 2.45, 15.37], [-6.36, 1.22, 17.03], [-8.49, 0.0, 19.06], [-8.49, 2.45, 20.76], [-6.36, 1.22, 23.87], [-8.49, 0.0, 25.57], [-8.49, 2.45, 27.6], [-6.36, 1.22, 29.26], [-8.49, 0.0, 30.98], [-8.49, 2.45, 32.7], [-6.38, 1.18, 34.36], [-8.51, -0.08, 35.88], [-8.63, 2.9, 38.08], [-2.12, 1.23, 6.55], [-4.24, 0.0, 8.26], [-4.24, 2.45, 10.27], [-2.12, 1.22, 11.93], [-4.24, 0.0, 13.65], [-4.24, 2.45, 15.37], [-2.12, 1.22, 17.03], [-4.24, 0.0, 19.06], [-4.24, 2.45, 20.76], [-2.12, 1.22, 23.87], [-4.24, 0.0, 25.57], [-4.24, 2.45, 27.6], [-2.12, 1.22, 29.26], [-4.24, 0.0, 30.98], [-4.24, 2.45, 32.7], [-2.1, 1.24, 34.19], [-3.03, 1.34, 38.06], [-5.25, 3.93, 39.26], [-4.24, 4.9, 6.55], [-6.36, 3.68, 8.26], [-6.36, 6.13, 10.27], [-4.24, 4.9, 11.93], [-6.36, 3.67, 13.65], [-6.36, 6.12, 15.37], [-4.24, 4.9, 17.03], [-6.36, 3.67, 19.06], [-6.36, 6.12, 20.76], [-4.24, 4.9, 23.87], [-6.36, 3.67, 25.57], [-6.36, 6.12, 27.6], [-4.24, 4.9, 29.26], [-6.36, 3.67, 30.98], [-6.36, 6.12, 32.7], [-4.18, 4.87, 34.42], [-6.42, 3.91, 36.0], [-7.03, 6.36, 37.68], [-8.48, 4.9, 6.55], [-10.6, 3.68, 8.26], [-8.48, -4.9, 10.27], [-8.49, 4.9, 11.93], [0.0, 0.0, 13.65], [-8.49, -4.9, 15.37], [-8.49, 4.9, 17.03], [0.0, 0.0, 19.06], [-8.49, -4.9, 20.76], [-8.49, 4.9, 23.87], [0.0, 0.0, 25.57], [-8.49, -4.9, 27.6], [-8.49, 4.9, 29.26], [0.0, 0.0, 30.98], [-8.49, -4.9, 32.7], [-8.49, 4.87, 34.34], [-3.18, 9.81, 38.1], [-8.34, -5.36, 39.22], [-8.48, -2.45, 6.55], [-2.12, 3.68, 8.26], [-2.12, 6.13, 10.27], [-8.49, -2.45, 11.93], [-2.12, 3.67, 13.65], [-2.12, 6.12, 15.37], [-8.49, -2.45, 17.03], [-2.12, 3.67, 19.06], [-2.12, 6.12, 20.76], [-8.49, -2.45, 23.87], [-2.12, 3.67, 25.57], [-2.12, 6.12, 27.6], [-8.49, -2.45, 29.26], [-2.12, 3.67, 30.98], [-2.12, 6.12, 32.7], [-8.49, -2.45, 34.3], [-2.11, 4.4, 38.09], [-1.48, 7.24, 39.24], [-2.12, 8.58, 6.55], [-4.24, 7.35, 8.26], [-2.12, -1.22, 10.27], [-2.12, 8.57, 11.93], [-4.24, 7.35, 13.65], [-2.12, -1.22, 15.37], [-2.12, 8.57, 17.03], [-4.24, 7.35, 19.06], [-2.12, -1.22, 20.76], [-2.12, 8.57, 23.87], [-4.24, 7.35, 25.57], [-2.12, -1.22, 27.6], [-2.12, 8.57, 29.26], [-4.24, 7.35, 30.98], [-2.12, -1.22, 32.7], [-2.15, 8.59, 34.35], [-4.32, 7.36, 36.08], [-4.06, -1.88, 39.23], [-4.11, -1.77, 51.11], [-7.3, -2.37, 50.66], [-6.23, 0.68, 50.27], [-5.17, 8.04, 48.78], [-5.7, -2.07, 48.78], [-3.58, -0.24, 48.78], [-6.23, 0.68, 47.21], [-4.11, -1.77, 46.7], [-7.3, -2.38, 46.21], [-5.18, -0.54, 44.63], [-7.83, 0.38, 44.61], [-4.65, -3.3, 44.61], [-7.3, -2.39, 43.03], [-6.25, 0.69, 42.48], [-4.12, -1.76, 42.15], [-7.23, 2.07, 40.39], [-4.51, 0.96, 40.51], [-6.72, -0.95, 40.44], [-5.17, 3.75, 51.11], [-8.36, 3.14, 50.66], [-7.29, 6.19, 50.27], [-4.11, 2.52, 48.78], [-6.76, 3.44, 48.78], [-4.64, 5.27, 48.78], [-7.3, 6.2, 47.21], [-5.17, 3.75, 46.7], [-8.36, 3.13, 46.21], [-6.24, 4.97, 44.6], [-6.76, -5.14, 44.62], [-5.71, 2.2, 44.63], [-8.35, 3.14, 42.99], [-7.28, 6.19, 42.49], [-5.18, 3.7, 42.12], [-6.27, -3.59, 40.41], [-5.76, 6.54, 40.27], [-7.88, 4.81, 40.16], [-8.35, -5.44, 51.11], [-3.06, 1.3, 50.66], [-1.99, 4.36, 50.27], [-9.42, 4.36, 48.78], [-1.46, 1.6, 48.78], [-7.83, -3.92, 48.78], [-1.99, 4.36, 47.21], [-8.36, -5.44, 46.7], [-3.05, 1.29, 46.21], [-0.93, 3.13, 44.63], [-3.58, 4.05, 44.62], [-0.4, 0.37, 44.64], [-3.04, 1.29, 43.07], [-2.01, 4.37, 42.49], [-8.34, -5.46, 42.14], [-3.27, 5.54, 40.4], [-8.91, -2.69, 40.43], [-2.52, 2.73, 40.47], [-9.42, 0.07, 51.11], [-4.12, 6.82, 50.66], [-3.05, 9.87, 50.27], [-8.36, -1.15, 48.78], [-2.52, 7.11, 48.78], [-8.89, 1.6, 48.78], [-3.05, 9.87, 47.21], [-9.42, 0.07, 46.7], [-4.11, 6.81, 46.21], [-1.98, 8.64, 44.62], [-2.5, -1.47, 44.62], [-1.46, 5.88, 44.6], [-4.11, 6.79, 43.01], [-3.05, 9.85, 42.5], [-9.36, 0.09, 42.05], [-2.03, 0.11, 40.42], [-9.96, 2.94, 40.54], [-3.74, 8.3, 40.42]], "largest_force_eV_per_A": 0.071}, "notes_on_the_results": {"warnings": ["The joined cell has rearranged, moving an atom of Sb in Ge₂Sb₂Te₅ by 2.5 Å, and another search could end elsewhere.", "The crystals have begun to react or mix, and the values include that. These atoms have lost at least half of their shortest bonds to their own crystal, and are bonded to the other: 1 Sb of Ge₂Sb₂Te₅ (from Te to Mo)."]}, "run_times": ["structure search with the learned potential PET-MAD and D3 (198 atoms): 632 s on 16 vCPUs (AMD EPYC).", "r²SCAN+rVV10 potentials and edges of a bulk crystal in our DFT code (9 atoms): 9 s on 16 vCPUs (AMD EPYC).", "HSE06 band edges of a bulk crystal in our DFT code (9 atoms): 17 s on 16 vCPUs (AMD EPYC).", "r²SCAN+rVV10 relaxation of a slab in our DFT code, 7 runs (72 to 198 atoms): 58 to 3,512 s each on 16 vCPUs (AMD EPYC, Intel Xeon).", "r²SCAN+rVV10 single point of a slab in our DFT code, 3 runs (198 atoms): 566 to 608 s each on 60 vCPUs (AMD EPYC, Intel Xeon).", "r²SCAN+rVV10 single point of a slab in our DFT code, 4 runs (72 to 126 atoms): 90 to 403 s each on 16 vCPUs (Intel Xeon)."]}